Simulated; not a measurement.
{"formula": "Gd2ThP3", "space_group": "Immm", "property": "Bader charges", "method": {"name": "r²SCAN, with Bader's analysis of the density", "program": "our DFT code", "known_error": "In our tests on over 100 crystals, our DFT code's and VASP's mean charges of an element differed by 0.01 e in the median, and by about 0.3 e at most, in perchlorates, where our DFT code's match a calculation with all the electrons."}, "notes": ["A Bader charge is not an oxidation state: in a salt it's usually smaller, and in an alloy it also counts how the atoms share the space.", "Our own script averages the atoms' charges, and gives any maximum of the density on a bond between two like atoms of a non-metal or metalloid to those atoms.", "Electrons between the atoms, as in an electride, count as an atom's unless the density has a maximum there.", "The values leave out spin–orbit coupling.", "The remaining notes are on the crystal's structure and ground state.", "r²SCAN can choose the wrong magnetic order in a metal."], "values": {"mean_charges_e": {"Gd": 1.7, "Th": 2.0, "P": -1.8}, "mean_basin_volumes_Å3": {"Gd": 17.6, "Th": 22.1, "P": 29.4}}, "structure": {"cell": {"a": 4.098, "b": 5.79, "c": 12.261}, "sites": [["Gd", "4i", 0, 0, 0.3331], ["Th", "2a", 0, 0, 0], ["P", "2d", 0.5, 0, 0.5], ["P", "4j", 0.5, 0, 0.1682]], "relaxed_in": "r²SCAN", "starting_structure": "a guess, made by putting other elements into another crystal's structure, and relaxing or resizing it with learned potentials"}, "ground_state": {"method": "r²SCAN", "program": "our DFT code", "energy_above_hull_meV_per_atom": 0, "magnetic_order": "antiferromagnetic"}, "run_times": {"this_property": ["Our DFT code, r²SCAN single point with Bader charges (12 atoms, 288 k-points, spin-polarised): 20 s on 16 vCPUs (AMD EPYC)."]}}